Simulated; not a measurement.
{"material": "amorphous Si₉₀Sc₁₀ oxynitride with 37% N", "family": "silicate, aluminate and oxynitride glasses", "design": {"Al": 0, "Mg": 0, "Sr": 0, "La": 0, "Y": 0, "Sc": 10, "Ta": 0, "Ti": 0, "nitrogen": 37}, "nominal_atomic_percent": {"Si": 34.02, "Sc": 3.78, "O": 39.19, "N": 23.01}, "method": "One small cell of this glass, which a learned potential quenched from the melt. r²SCAN in the DFT code relaxed the atoms without spin, in a cell whose volume the potential had set, and HSE06 was run on the result. A gap lies between a cell's highest filled and lowest empty levels at Γ, so tail and defect states count. The formation energy is from the elements' crystals and O₂ and N₂ molecules, with no correction. The quench is many orders of magnitude faster than any real melt's, and the glass has no hydrogen or pores, so a deposited film may be denser or lighter. This composition may crystallise, unmix or lose nitrogen when it is really melted.", "check_against_measurements": "None of these values has been checked against measurements.", "atoms_in_the_cell": {"N": 19, "O": 32, "Sc": 3, "Si": 28}, "shows_crystalline_order": false, "formation_energy_ev_per_atom": -2.187, "r2scan_gap_ev": 3.195, "hse06_gap_ev": 4.309, "relaxation": {"converged": true, "steps": 6, "energy_change_ev": -0.136, "largest_force_left_ev_per_angstrom": 0.056}, "structure_from_the_learned_potential": {"cubic_cell_side_angstrom": 10.171, "positions_angstrom": {"N": [[3.025, 7.251, 0.036], [8.877, 0.19, 3.76], [9.386, 9.745, 6.635], [8.237, 8.805, 8.9], [0.963, 8.939, 8.714], [10.052, 4.93, 5.399], [3.375, 4.575, 1.209], [6.366, 8.972, 3.511], [9.855, 1.377, 8.84], [9.695, 6.675, 7.908], [7.769, 5.956, 10.116], [5.822, 8.107, 0.369], [5.172, 6.121, 6.808], [3.618, 8.224, 2.526], [9.307, 2.246, 6.009], [3.526, 9.693, 10.065], [7.79, 4.752, 6.472], [7.526, 7.607, 5.928], [1.037, 0.898, 4.26]], "O": [[2.985, 5.084, 8.593], [6.418, 9.663, 7.102], [9.321, 3.454, 0.192], [1.021, 9.223, 2.352], [7.157, 3.708, 1.452], [4.163, 2.066, 0.53], [3.44, 5.445, 3.748], [3.873, 3.731, 6.704], [9.277, 5.222, 2.054], [2.385, 6.01, 6.379], [3.902, 0.398, 3.433], [5.151, 5.615, 9.665], [3.332, 1.669, 5.456], [9.752, 7.434, 0.617], [6.011, 0.486, 9.644], [1.643, 2.259, 7.266], [1.65, 7.869, 4.681], [8.625, 7.501, 3.169], [1.64, 2.65, 0.256], [7.764, 9.811, 1.297], [3.116, 8.31, 7.643], [1.064, 6.722, 2.641], [4.009, 1.428, 8.089], [9.954, 3.994, 7.947], [6.612, 1.456, 2.829], [2.618, 2.471, 2.763], [7.856, 3.416, 3.99], [6.548, 6.139, 4.333], [5.575, 6.008, 1.946], [4.28, 8.605, 5.141], [10.058, 1.228, 1.508], [5.251, 3.675, 3.143]], "Sc": [[1.656, 5.676, 4.523], [1.238, 7.745, 6.819], [4.965, 8.26, 6.842]], "Si": [[4.606, 9.113, 3.673], [2.713, 1.371, 3.996], [1.95, 8.094, 3.074], [8.389, 4.561, 0.856], [0.095, 2.15, 0.187], [9.416, 5.255, 7.032], [4.095, 8.341, 0.855], [2.529, 8.595, 9.166], [3.22, 2.283, 6.931], [6.925, 9.391, 10.132], [2.937, 2.914, 1.206], [0.05, 2.474, 7.49], [7.842, 8.927, 6.994], [4.415, 0.908, 9.593], [9.67, 0.74, 5.239], [6.162, 6.404, 0.455], [7.283, 7.606, 4.149], [3.691, 5.293, 7.101], [6.674, 5.97, 6.01], [6.715, 3.069, 2.879], [8.947, 7.122, 9.381], [8.731, 3.789, 5.297], [3.535, 5.613, 9.999], [7.4, 0.042, 2.861], [4.424, 4.979, 2.578], [9.826, 9.885, 8.391], [9.666, 6.786, 2.114], [0.183, 0.359, 2.849]]}}, "structure_relaxed_by_dft": {"cubic_cell_side_angstrom": 10.171, "positions_angstrom": {"N": [[3.025, 7.247, 0.047], [8.875, 0.209, 3.748], [9.363, 9.75, 6.645], [8.23, 8.797, 8.901], [0.985, 8.947, 8.651], [10.072, 4.897, 5.391], [3.408, 4.559, 1.207], [6.363, 8.97, 3.505], [9.873, 1.378, 8.839], [9.702, 6.667, 7.903], [7.774, 5.957, 10.105], [5.821, 8.108, 0.379], [5.155, 6.145, 6.803], [3.621, 8.229, 2.531], [9.301, 2.245, 6.001], [3.537, 9.678, 10.045], [7.795, 4.769, 6.453], [7.454, 7.622, 5.939], [1.042, 0.886, 4.263]], "O": [[2.974, 5.1, 8.596], [6.405, 9.663, 7.148], [9.338, 3.455, 0.212], [1.02, 9.222, 2.348], [7.158, 3.722, 1.456], [4.16, 2.051, 0.55], [3.461, 5.452, 3.743], [3.861, 3.739, 6.693], [9.268, 5.235, 2.044], [2.384, 6.004, 6.379], [3.908, 0.404, 3.421], [5.148, 5.639, 9.645], [3.344, 1.66, 5.461], [9.744, 7.45, 0.622], [6.004, 0.497, 9.685], [1.626, 2.275, 7.243], [1.641, 7.875, 4.677], [8.62, 7.492, 3.181], [1.652, 2.643, 0.26], [7.767, 9.819, 1.29], [3.126, 8.228, 7.668], [1.071, 6.716, 2.627], [3.981, 1.436, 8.106], [9.94, 3.997, 7.952], [6.609, 1.456, 2.808], [2.602, 2.468, 2.774], [7.874, 3.41, 3.972], [6.546, 6.125, 4.333], [5.57, 6.008, 1.932], [4.263, 8.608, 5.134], [10.081, 1.236, 1.517], [5.26, 3.674, 3.164]], "Sc": [[1.686, 5.657, 4.539], [1.271, 7.736, 6.819], [4.97, 8.266, 6.832]], "Si": [[4.603, 9.115, 3.683], [2.724, 1.364, 4.008], [1.946, 8.086, 3.074], [8.386, 4.567, 0.852], [0.11, 2.152, 0.19], [9.417, 5.251, 7.017], [4.091, 8.339, 0.859], [2.541, 8.58, 9.164], [3.212, 2.289, 6.938], [6.913, 9.397, 10.132], [2.945, 2.911, 1.216], [0.037, 2.488, 7.483], [7.815, 8.936, 7.005], [4.409, 0.911, 9.6], [9.665, 0.745, 5.234], [6.168, 6.399, 0.446], [7.272, 7.591, 4.162], [3.7, 5.297, 7.113], [6.648, 5.972, 6.014], [6.723, 3.069, 2.875], [8.955, 7.129, 9.374], [8.717, 3.793, 5.291], [3.545, 5.608, 10.0], [7.393, 0.041, 2.854], [4.443, 4.975, 2.58], [9.832, 9.891, 8.379], [9.668, 6.795, 2.12], [0.189, 0.358, 2.849]]}}, "run_times": ["a learned potential's quench at 7 K/ps in LAMMPS, 4 melts to a run, 4 runs (397 to 402 atoms): 5,437 to 5,554 s each on 4 vCPUs (AMD EPYC).", "a learned potential's quench of 6 small cells in LAMMPS (82 atoms): 342 s on 4 vCPUs (AMD EPYC).", "r²SCAN relaxation, 6 runs (82 atoms): 17 to 89 s each on 16 vCPUs (AMD EPYC).", "r²SCAN single point, 6 runs (82 atoms): 6 to 17 s each on 16 vCPUs (AMD EPYC, Intel Xeon).", "HSE06 single point, 6 runs (82 atoms): 16 to 29 s each on 16 vCPUs (AMD EPYC, Intel Xeon)."]}